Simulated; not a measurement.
{"material": "Pnma Ni₂Si(001) on Fm-3m LaN(100)", "family": "metals on semiconductors and insulators", "design": {"substrate": "LaN", "film": "Ni2Si", "fit": 1}, "method": "One abrupt interface between two stoichiometric slabs in vacuum, at 0 K, with the film strained to the substrate. Indices are on the axes of each space group's standard setting. Each crystal was relaxed beforehand in r²SCAN+rVV10 in VASP. The learned potential PET-MAD ranked its faces and endings, and with D3 chose the arrangement, and but for magnetic metals and some other magnets set the film's thinning and inner displacements and each slab's far face, which DFT holds as they are. r²SCAN+rVV10 in our DFT code (PAW, 480 eV, dipole correction) relaxed up to 6 Å on each side of the interface, and the same atoms of each slab alone, for up to three pairs of endings. The values are those of the pair with the highest work of separation less the cost of its two cuts, which is the potential's less what the bare slabs gain in DFT. Band edges are those of the unstrained bulk crystals in HSE06, plus any spin–orbit shift from r²SCAN in VASP, lined up by the atoms' potentials in each slab's middle, and followed to the interface along any field there.", "check_against_measurements": {"summary": "The barriers were compared with published measurements on 249 pairs, whatever face was measured and with a pair's two barriers related by its measured gap, and were 0.45 eV off for electrons and 0.53 for holes (root mean square), with the largest misses on wide gaps. Their differences between two substrates under one metal beat predicting none, though for electrons only narrowly without the gaps of over 5 eV, but those between two metals on one substrate didn't: they were 0.44 eV off against 0.38, though 70% of those measured at 0.2 eV or more had the right sign. The works were compared with those of 62 pairs, mostly from liquid drops on ceramics or glass and then raised by 28% (the median by which the solid metals' calculated surface energies exceed their liquids' measured surface tensions), and were 0.76 J/m² too high on average, most of all on nitrides, SiC and diamond, and their differences were worse than predicting none (1.04 against 0.54 J/m²). The dipole is unchecked. Where two metals' barriers were calculated to differ by 0.65 eV or more, the measured difference was typically a third of that, so a ranking of metals is the calculation's, and may not hold in real contacts. The 25 electron barriers that were calculated at 0.6 eV or less, with 1.5 eV or more for holes, were 0.5 eV too low on average. About a fifth of the library was added after this comparison: most of its magnets, ordered alloys and semimetals, every crystal of over 24 atoms, and those with Pr, Nd or a noble gas. Eleven electron barriers with those metals, seven of them Cr's, were then 0.77 eV off, or 0.43 without Cr on BN, which was 2.2 eV too low. Three more were stopped unfinished.", "properties": {"electron barrier": {"bar": "missed, with an error in a change of substrate of 0.63 eV, against a bar of 0.40 and 1.31 for predicting no change", "least_change_taken_as_resolved": "0.65 eV"}, "hole barrier": {"bar": "missed, with an error in a change of substrate of 0.80 eV, against a bar of 0.40 and 1.71 for predicting no change", "least_change_taken_as_resolved": "0.8 eV"}}, "failed": {"a barrier's change between two metals on one substrate": "an error of 0.44 eV, against a bar of 0.40 and 0.38 for predicting no change", "work of separation": "an error in a change of 1.04 J/m², against a bar of 0.45 and 0.54 for predicting no change"}}, "known_limit": "Against measurements of liquid metals on crystals with a gap, this method's works of separation did worse than predicting no change. They are those of ideal, clean faces, and can be many times the measured ones, above all on diamond, SiC and nitrides. Our DFT code often warns that a k-mesh, which is shifted off Γ, lacks the crystal's symmetry. For 107 bulk crystals with that warning, the HSE06 gaps were within 0.1 eV of VASP's. Its effect on the slabs is untested.", "warnings": ["Nothing tests how far the two crystals would react in time, or whether this interface could be grown. Other faces, endings or oxygen contents can give very different values."], "caution": "Some of these results are doubtful; see the notes after them.", "substrate": {"formula": "LaN", "space_group": "Fm-3m", "lattice_lengths_A": [5.29, 5.29, 5.29], "face": "(100)", "cells_in_the_ending": 1, "outer_planes_before_relaxing": "LaN, LaN at 2.6 Å", "on_the_relaxed_bare_face": "each element's outermost atom lies at a depth of 0.0 Å for La and 0.2 Å for N", "hse06_gap_eV": 0.64, "r2scan_rvv10_gap_without_spin_orbit_coupling_eV": 0.13, "spin_orbit_coupling_included": true, "bare_ionisation_energy_eV": 3.42, "bare_electron_affinity_eV": 2.77}, "film": {"formula": "Ni2Si", "space_group": "Pnma", "lattice_lengths_A": [4.913, 3.698, 6.996], "face": "(001)", "cells_in_the_ending": 1, "outer_planes_before_relaxing": "Ni, Si at 0.4 Å, Ni at 1.0 Å, Ni at 1.6 Å", "on_the_relaxed_bare_face": "each element's outermost atom lies at a depth of 0.0 Å for Ni and 0.2 Å for Si", "note": "The lattice lengths are the unstrained crystal's, and the bare levels the strained film's.", "bare_work_function_eV": 4.58}, "fit": "3 cells of Ni₂Si(001) on 4 of LaN(100), with [010] along [011], in 56.0 Å² and 144 atoms; the film is strained by +1.5% and +1.1% in the plane and −0.7% along its normal", "values": {"electron_barrier_eV": -0.37, "hole_barrier_eV": 1.01, "work_of_separation_J_per_m2": 2.63, "shortest_distance_across_A": 1.77, "interface_dipole_eV": 2.17}, "standard_errors": {"work_of_separation_J_per_m2": 0.02, "electron_barrier_eV": 0.37, "hole_barrier_eV": 0.37, "interface_dipole_eV": 0.4, "shortest_distance_across_A": 0.01}, "definitions": {"electron_barrier_eV": "The substrate's conduction edge less the Fermi level.", "hole_barrier_eV": "The Fermi level less the substrate's valence edge.", "work_of_separation_J_per_m2": "The energy to part the interface into two relaxed slabs, with the film still strained.", "shortest_distance_across_A": "The shortest distance between an atom of the substrate and one of the film.", "interface_dipole_eV": "How far joining raises the film's levels against the substrate's, from where a common vacuum level puts them.", "standard_errors": "Rough allowances for tied endings, a field in a slab, charge in r²SCAN's bands or a semimetal's gap on the k-mesh. They aren't statistical, and leave out the method's own error."}, "search": ["the learned potential PET-MAD, with D3's dispersion, relaxed 30 placings of 3 pairs of endings, and has a work of separation of 2.85 J/m² for this one", "LaN ends, before relaxing and in one cell of its face, in LaN, LaN at 2.6 Å", "Ni₂Si ends, before relaxing and in one cell of its face, in Ni, Si at 0.4 Å, Ni at 1.0 Å, Ni at 1.6 Å"], "other_endings": ["in the same DFT with Ni₂Si ending in Si, Ni at 0.4 Å, Ni at 1.2 Å, Si at 1.6 Å, which ranks 0.06 J/m² behind: electron barrier −0.28 eV, hole barrier 0.93 eV, dipole +2.49 eV and work of separation 2.60 J/m², with a bare work function of 4.98 eV for Ni₂Si and Si–N nearest across (its joined cell's furthest atom, of Ni, moved 0.83 Å; less sure, for charge in r²SCAN's own bands and a negative barrier)", "in the same DFT with Ni₂Si ending in Ni, Si at 0.6 Å, Ni at 1.0 Å, Ni at 1.9 Å, which ranks 0.40 J/m² behind: electron barrier −0.10 eV, hole barrier 0.75 eV, dipole +2.05 eV and work of separation 2.18 J/m², with a bare work function of 4.72 eV for Ni₂Si and Ni–N nearest across (its joined cell's furthest atom, of Ni, moved 2.11 Å; less sure, for charge in r²SCAN's own bands, a negative barrier and a rearranged joined cell)", "another pair of endings ties with the first, in this ranking or in the potential's alone, so its values could have come first"], "bonding": "shortest distance across 1.77 Å (Si–N, the film's atom first); contacts within 1.17 times their covalent radii and 0.7 Å of both atoms' shortest: Si–N 3.6 per nm² at 1.77–1.83 Å, Ni–N 5.4 per nm² at 1.92–2.14 Å, Ni–La 8.9 per nm² at 3.04–3.70 Å, Si–La 3.6 per nm² at 3.13 Å", "structure": {"cell_A": [[3.741, 0.0, 0.0], [0.0, 14.962, 0.0], [0.0, 0.0, 50.4]], "symbols": "La N La N La N La N La N La N La N La N La N La N La N La N La N La N La N La N La N La N La N La N La N La N La N La N La N La N La N La N La N La N La N La N La N La N La N La N Ni Si Ni Ni Si Ni Ni Si Ni Ni Si Ni Ni Si Ni Ni Si Ni Ni Si Ni Ni Si Ni Ni Si Ni Ni Si Ni Ni Si Ni Ni Si Ni Ni Si Ni Ni Si Ni Ni Si Ni Ni Si Ni Ni Si Ni Ni Si Ni Ni Si Ni Ni Si Ni Ni Si Ni Ni Si Ni Ni Si Ni Ni Si Ni", "substrate_atoms": 72, "positions_from_the_learned_potential_A": [[0.0, 0.0, 7.43], [1.86, 1.86, 7.52], [1.87, 1.87, 9.96], [3.74, 0.0, 9.88], [0.0, 0.0, 12.55], [1.87, 1.87, 12.55], [1.87, 1.87, 15.2], [0.0, 0.0, 15.2], [0.0, 0.0, 17.84], [1.87, 1.87, 17.84], [1.87, 1.87, 20.49], [0.0, -0.0, 20.49], [0.0, 0.0, 23.13], [1.87, 1.87, 23.13], [1.87, 1.91, 25.67], [0.01, 14.87, 25.69], [0.0, 0.1, 28.18], [1.87, 1.78, 28.11], [0.0, 3.74, 7.43], [1.86, 5.6, 7.52], [1.87, 5.61, 9.96], [3.74, 3.74, 9.88], [0.0, 3.74, 12.55], [1.87, 5.61, 12.55], [1.87, 5.61, 15.2], [-0.0, 3.74, 15.2], [-0.0, 3.74, 17.84], [1.87, 5.61, 17.84], [1.87, 5.61, 20.49], [0.0, 3.74, 20.49], [-0.0, 3.74, 23.13], [1.87, 5.61, 23.13], [1.87, 5.59, 25.7], [0.0, 3.72, 25.73], [0.0, 3.72, 28.31], [1.87, 5.64, 28.11], [0.0, 7.48, 7.43], [1.86, 9.34, 7.52], [1.87, 9.35, 9.96], [3.74, 7.48, 9.88], [0.0, 7.48, 12.55], [1.87, 9.35, 12.55], [1.87, 9.35, 15.2], [-0.0, 7.48, 15.2], [-0.0, 7.48, 17.84], [1.87, 9.35, 17.84], [1.87, 9.35, 20.49], [0.0, 7.48, 20.49], [-0.0, 7.48, 23.13], [1.87, 9.35, 23.13], [1.87, 9.32, 25.73], [0.0, 7.55, 25.74], [3.74, 7.39, 28.3], [1.88, 9.23, 28.34], [0.0, 11.22, 7.43], [1.86, 13.08, 7.52], [1.87, 13.09, 9.96], [3.74, 11.22, 9.88], [0.0, 11.22, 12.55], [1.87, 13.09, 12.55], [1.87, 13.09, 15.2], [-0.0, 11.22, 15.2], [-0.0, 11.22, 17.84], [1.87, 13.09, 17.84], [1.87, 13.09, 20.49], [0.0, 11.22, 20.49], [-0.0, 11.22, 23.13], [1.87, 13.09, 23.13], [1.87, 13.09, 25.63], [0.01, 11.26, 25.81], [0.0, 11.26, 28.35], [1.87, 13.08, 28.76], [0.0, 3.36, 42.97], [0.0, 1.0, 42.76], [1.87, 4.76, 42.06], [1.87, 2.22, 41.67], [0.0, 3.46, 40.82], [0.0, 0.82, 40.49], [1.87, 4.11, 39.66], [1.87, 1.45, 39.34], [0.0, 2.66, 38.64], [3.74, 0.17, 38.06], [1.87, 3.92, 37.41], [1.87, 1.61, 37.05], [0.0, 3.27, 36.21], [0.0, 0.96, 35.85], [1.87, 4.73, 35.25], [1.87, 2.21, 34.59], [0.0, 3.5, 33.97], [0.0, 0.73, 33.61], [1.87, 4.16, 32.9], [1.87, 1.27, 32.36], [3.74, 2.58, 31.78], [0.0, 0.06, 31.24], [1.87, 3.66, 30.78], [1.87, 1.53, 30.07], [0.0, 13.34, 42.97], [0.0, 10.97, 42.76], [1.87, 14.73, 42.06], [1.87, 12.19, 41.67], [0.0, 13.43, 40.82], [0.0, 10.8, 40.49], [1.87, 14.08, 39.66], [1.87, 11.43, 39.34], [0.0, 12.64, 38.64], [3.74, 10.14, 38.06], [1.87, 13.9, 37.41], [1.87, 11.59, 37.05], [0.0, 13.25, 36.21], [0.0, 10.93, 35.85], [1.87, 14.67, 35.17], [1.87, 12.18, 34.64], [0.0, 13.42, 33.95], [0.0, 10.63, 33.63], [1.87, 13.93, 32.72], [1.87, 11.26, 32.53], [0.0, 12.59, 31.75], [0.0, 10.06, 31.22], [1.87, 13.95, 30.36], [1.87, 11.68, 30.41], [0.0, 8.35, 42.97], [0.0, 5.98, 42.76], [1.87, 9.75, 42.06], [1.87, 7.2, 41.67], [0.0, 8.45, 40.82], [0.0, 5.81, 40.49], [1.87, 9.09, 39.66], [1.87, 6.44, 39.34], [0.0, 7.65, 38.64], [3.74, 5.16, 38.06], [1.87, 8.91, 37.41], [1.87, 6.6, 37.05], [0.0, 8.26, 36.21], [0.0, 5.95, 35.85], [1.87, 9.66, 35.13], [1.87, 7.2, 34.59], [0.0, 8.34, 33.83], [0.0, 5.85, 33.61], [1.87, 8.87, 32.58], [1.87, 6.42, 32.25], [3.74, 7.54, 31.4], [0.0, 5.01, 31.36], [1.87, 9.34, 30.11], [1.87, 5.79, 30.01]], "relaxed_positions_A": [[0.0, 0.0, 7.43], [1.86, 1.86, 7.52], [1.87, 1.87, 9.96], [3.74, 0.0, 9.88], [0.0, 0.0, 12.55], [1.87, 1.87, 12.55], [1.87, 1.87, 15.2], [0.0, 0.0, 15.2], [0.0, 0.0, 17.84], [1.87, 1.87, 17.84], [1.87, 1.87, 20.49], [0.0, 0.0, 20.49], [0.0, 0.0, 23.13], [1.87, 1.87, 23.13], [1.87, 1.93, 25.72], [0.0, 14.86, 25.75], [0.0, 0.12, 28.27], [1.87, 1.79, 28.17], [0.0, 3.74, 7.43], [1.86, 5.6, 7.52], [1.87, 5.61, 9.96], [3.74, 3.74, 9.88], [0.0, 3.74, 12.55], [1.87, 5.61, 12.55], [1.87, 5.61, 15.2], [0.0, 3.74, 15.2], [0.0, 3.74, 17.84], [1.87, 5.61, 17.84], [1.87, 5.61, 20.49], [0.0, 3.74, 20.49], [0.0, 3.74, 23.13], [1.87, 5.61, 23.13], [1.87, 5.61, 25.74], [0.0, 3.71, 25.75], [0.0, 3.75, 28.39], [1.87, 5.63, 28.15], [0.0, 7.48, 7.43], [1.86, 9.34, 7.52], [1.87, 9.35, 9.96], [3.74, 7.48, 9.88], [0.0, 7.48, 12.55], [1.87, 9.35, 12.55], [1.87, 9.35, 15.2], [0.0, 7.48, 15.2], [0.0, 7.48, 17.84], [1.87, 9.35, 17.84], [1.87, 9.35, 20.49], [0.0, 7.48, 20.49], [0.0, 7.48, 23.13], [1.87, 9.35, 23.13], [1.87, 9.32, 25.8], [0.0, 7.55, 25.78], [3.74, 7.4, 28.39], [1.87, 9.23, 28.43], [0.0, 11.22, 7.43], [1.86, 13.08, 7.52], [1.87, 13.09, 9.96], [3.74, 11.22, 9.88], [0.0, 11.22, 12.55], [1.87, 13.09, 12.55], [1.87, 13.09, 15.2], [0.0, 11.22, 15.2], [0.0, 11.22, 17.84], [1.87, 13.09, 17.84], [1.87, 13.09, 20.49], [0.0, 11.22, 20.49], [0.0, 11.22, 23.13], [1.87, 13.09, 23.13], [1.87, 13.1, 25.68], [0.0, 11.27, 25.87], [0.0, 11.28, 28.42], [1.87, 13.08, 28.87], [-0.0, 3.34, 43.08], [0.0, 0.97, 42.87], [1.87, 4.73, 42.16], [1.87, 2.19, 41.78], [0.0, 3.43, 40.93], [0.0, 0.79, 40.59], [1.87, 4.08, 39.77], [1.87, 1.42, 39.45], [0.0, 2.63, 38.74], [3.74, 0.14, 38.17], [1.87, 3.89, 37.52], [1.87, 1.58, 37.16], [0.0, 3.24, 36.32], [0.0, 0.93, 35.96], [1.87, 4.71, 35.38], [1.87, 2.18, 34.68], [0.0, 3.5, 34.09], [0.0, 0.72, 33.71], [1.87, 4.14, 33.02], [1.87, 1.26, 32.45], [3.74, 2.57, 31.9], [0.0, 0.06, 31.31], [1.87, 3.67, 30.9], [1.87, 1.56, 30.15], [-0.0, 13.31, 43.08], [0.0, 10.94, 42.87], [1.87, 14.71, 42.16], [1.87, 12.16, 41.78], [0.0, 13.4, 40.93], [0.0, 10.77, 40.59], [1.87, 14.05, 39.77], [1.87, 11.4, 39.45], [0.0, 12.61, 38.74], [3.74, 10.12, 38.17], [1.87, 13.87, 37.52], [1.87, 11.56, 37.16], [0.0, 13.22, 36.32], [0.0, 10.91, 35.96], [1.87, 14.65, 35.3], [1.87, 12.15, 34.71], [0.0, 13.41, 34.06], [0.0, 10.62, 33.73], [1.87, 13.95, 32.83], [1.87, 11.19, 32.61], [0.0, 12.58, 31.89], [0.0, 10.04, 31.29], [1.87, 13.97, 30.47], [1.87, 11.72, 30.52], [-0.0, 8.32, 43.08], [0.0, 5.96, 42.87], [1.87, 9.72, 42.16], [1.87, 7.18, 41.78], [0.0, 8.42, 40.93], [0.0, 5.78, 40.59], [1.87, 9.06, 39.77], [1.87, 6.41, 39.45], [0.0, 7.62, 38.74], [3.74, 5.13, 38.17], [1.87, 8.88, 37.52], [1.87, 6.57, 37.16], [0.0, 8.23, 36.32], [0.0, 5.92, 35.96], [1.87, 9.65, 35.26], [1.87, 7.17, 34.67], [0.0, 8.34, 33.94], [0.0, 5.83, 33.69], [1.87, 8.83, 32.67], [1.87, 6.39, 32.31], [3.74, 7.51, 31.5], [0.0, 4.97, 31.44], [1.87, 9.4, 30.19], [1.87, 5.77, 30.06]], "largest_force_eV_per_A": 0.021}, "notes_on_the_results": {"warnings": ["The Fermi level has reached r²SCAN's own conduction band, whose carriers hold it back, so the barriers are less sure. The edges are read just behind the relaxed atoms.", "A negative barrier's size isn't reliable, since the edges were corrected after the charge had settled, and the k-mesh misses the band's extremum. It means that there is little or no barrier, and that the other is about the gap."]}, "run_times": ["structure search with the learned potential PET-MAD and D3 (144 atoms): 310 s on 16 vCPUs (AMD EPYC).", "r²SCAN+rVV10 potentials and edges of a bulk crystal in our DFT code (2 atoms): 3 s on 16 vCPUs (AMD EPYC).", "HSE06 band edges of a bulk crystal in our DFT code (2 atoms): 4 s on 16 vCPUs (AMD EPYC).", "r²SCAN+rVV10 relaxation of a slab in our DFT code, 7 runs (72 to 144 atoms): 86 to 813 s each on 16 vCPUs (Intel Xeon).", "r²SCAN+rVV10 single point of a slab in our DFT code, 7 runs (72 to 144 atoms): 80 to 811 s each on 16 vCPUs (Intel Xeon)."]}